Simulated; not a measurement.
{"series": "Thermal ALD from Co(iPr-dad)2 and SiCl4 and then H2", "what_changes": "the film or its face", "about": "These values are gathered from the members' own records, and the series may have further members that aren't given here. A pair of members is compared in the methods that have both. The methods disagree on it if two put it in opposite orders, each by more than any stated margin, and it's otherwise too close to tell if one is within that margin. Signs are counted likewise. A percentage is null where the mean size is within the margin. Agreement between methods doesn't show that they're right.", "quantities": [{"quantity": "the lowest temperature at which the film grows, limited or not, in K", "methods_and_checks": ["Our own mean-field simulations of thermal ALD on one face of the film, every 25 °C from 50 to 650 °C, with rate constants from plane-wave DFT: rev-vdW-DF2's structures and vibrations, and each functional's single points. Doses are 10 Pa of the precursor for 2 s and 100 Pa of each co-reactant for 10 s. optB88-vdW is close kin to rev-vdW-DF2, and RPBE has no dispersion, which can give a molecule a false barrier to landing. The model has only the film's own surface and buries free carbon only where a quantity says so, so it can miss the decomposition that ends a real window. It assumes that by-products never return, so that an uphill cycle can run, that a dose of Si or B limits itself, and that just one layer of a compound film can react in a cycle, and mixes freely. It also assumes that H and a co-reactant's own species don't crowd the precursor's, though in DFT's layers they do. Many windows rest on that, so a note gives rev-vdW-DF2's value with shared crowding where it differs. Each cycle has its own list of steps, whose choice can change a carbon-bearing precursor's growth hundreds of times, and decide whether there is any. A full layer can jam, since a step's products need their whole size in it, which can give a false lack of growth. Growth can be very sensitive to those sizes: making one residue 7% smaller cut one cycle's a hundredfold, and giving fragments that differ only in H their own sizes, in place of one, moved some onsets by over 200 K, in several functionals alike. Growth counts as the film's where it's near its composition, the precursor doesn't go on depositing with its residues, and no one foreign solid stays favoured, with over one atom a nm² of its foreign elements on the face, through all the doses (in unlimited growth, the precursor's) of the last cycle, or of most of the last ones where they swing. One usually is after some dose, so a real film may be impure. Growth doesn't count as self-limited where a longer dose of the precursor, or of a co-reactant with Al or Zn, was found to raise the deposit steeply, to several layers. All four functionals put every checked deposition from a halide, a carbonyl or RuO4 too far uphill, by about half of its enthalpy's mean size, so a lack of growth, or etching, may be false even where they agree. This model missed our pass mark against published processes (70% of each outcome right, and temperatures within 50 K, better than guessing their median and 75% in order). So did an earlier version, whose cases guided its changes. It ran at its own doses, on flat faces, and is fitted to no case, but wasn't built blind to any. Growth counted, self-limited or not, at any temperature that the paper tried, unless one foreign solid stayed favoured. The figures are rev-vdW-DF2's. Its new cases are too few for a pass. Of 6 processes that grew the metal, it grew it in 3, but all of those are just old cases with one more dose. In 6 that grew an oxide or a nitride, it grew no metal, but nothing else either. For 7 precursors, its temperatures of decomposition were a mean 219 K from the published ones (42% of the absolute temperature; +162 K with its sign), or 120 K (23%; +40 K) if their carbon can become graphite, against 85 K for guessing their median. Many of the published ones are only upper bounds, and one is disputed. On the old cases, which are no test of the changes, it grew the metal in 19 of the 24 that did (RPBE in 4, and rev-vdW-DF2 in 2 if every adsorbate crowds every other), and wrongly in 3 of the 11 that didn't. It was off by 78 K (16%; +58 K) in 18 lowest reported temperatures of growth, against 47 K for guessing, and by 267 K (50%; +255 K) in 8 of decomposition, or 126 K (24%; +37 K) with graphite, against 86 K. Temperatures outside 50 to 650 °C count as those ends, and without graphite 9 of the 15 precursors didn't decompose below 650 °C. Most of the processes that grew the metal burn the ligands of Ru, Rh or Ir, and none confirms the model's growth from a chloride, or of a silicide or an aluminide. The model also missed our pass mark on published processes for Co, Cu, Ni, Pt, W and four nitrides, with no silicide or aluminide among them. They were listed beforehand, but the model was then changed after runs on closely related cycles, and a few weren't calculated. In rev-vdW-DF2 it grew the metal in 13 of 15 that did (7 if every adsorbate crowds every other, and 4 in RPBE), though two of those were only a Cu precursor's own decomposition. The count stayed at 13 until more of nitrogen's steps were added, which made it 14, but that came after these results had been seen, so the gain is no test. It grew the metal in just 2 of 12 more that had been set aside as poorer tests. It grew a conducting nitride in 2 of 10 that did, and only from 450 °C. Of 28 that gave an oxide, another nitride or nothing, it wrongly grew the conductor in 11 (4 with that crowding), and nothing in 14. With O₂ or O₃ as the only co-reactant, all 12 processes of Co, Cu, Ni and W really gave oxides, but it gave the metal in 7. It was off by a mean 122 K (23% of the absolute temperature; +89 K with its sign) in 11 lowest reported temperatures of growth, most of all on the nitrides, against 79 K for guessing their median. In 11 temperatures of decomposition, many only bounds and none on Cu or Ni, it was off by 264 K (51%; +264 K), or 135 K (26%; +84 K) with graphite, against 66 K. Those figures count as 650 °C the 2 that didn't grow below that, and the 7 that didn't decompose (1 with graphite)."], "members": [{"member": "CoSi(100)", "note": "None up to 923 K in RPBE. With shared crowding, none. The cycles already deposit from 473 K in rev-vdW-DF2 (solid C) and 523 K in r²SCAN+rVV10 (solid Si3N4), and only the favouring of that solid keeps this from counting. How much of it would form wasn't calculated. At 325 °C rev-vdW-DF2 favours solid C after Co(iPr-dad)2, by 0.91 eV an atom; and C after SiCl4, by 0.85 eV an atom. The model keeps such atoms on top, for another dose to remove, so a real film may be less pure, or that solid. At 450 °C in rev-vdW-DF2; 225 and 400 °C in optB88-vdW the deposit's ratio of Si to Co is over an eighth off 1, so some or all of it is another silicide or the metal, though it counts as CoSi. The precursor's carbon has no sink in the model's main runs, so any that stays shuts the face, and limits the growth by assumption. A lack of deposition by the precursor alone, or a window's upper end, is therefore no sign that it's stable. In the other limit, if its carbon can also become graphite with no barrier, which may be too easy, the precursor alone first goes on depositing at 275 °C in rev-vdW-DF2. Only bare C atoms and chains become graphite, so any other fragments can jam the face, and delay that by over 100 K. Growth counts as self-limited at 575 °C in optB88-vdW, but may not be saturated, since at up to 100 K less the deposit rises steeply with a longer dose.", "rev-vdW-DF2": 498.0, "r²SCAN+rVV10": 548.0, "optB88-vdW": 498.0}, {"member": "CoSi₂(110)", "note": "None up to 923 K in rev-vdW-DF2, optB88-vdW and RPBE. The cycles already deposit from 698 K in rev-vdW-DF2 (solid C) and 698 K in r²SCAN+rVV10 (solid SiC), and only the favouring of that solid keeps this from counting. How much of it would form wasn't calculated. The precursor's carbon has no sink in the model's main runs, so any that stays shuts the face, and limits the growth by assumption. A lack of deposition by the precursor alone, or a window's upper end, is therefore no sign that it's stable. In the other limit, if its carbon can also become graphite with no barrier, which may be too easy, the precursor alone first goes on depositing at 500 °C in rev-vdW-DF2. Only bare C atoms and chains become graphite, so any other fragments can jam the face, and delay that by over 100 K. ", "r²SCAN+rVV10": 773.0}, {"member": "CoSi₂(111)", "note": "None up to 923 K in rev-vdW-DF2, r²SCAN+rVV10, optB88-vdW and RPBE. Any metal from the precursor by itself grows at this compound face's rates, though it would soon cover the face, so such growth may be false. The precursor's carbon has no sink in the model's main runs, so any that stays shuts the face, and limits the growth by assumption. A lack of deposition by the precursor alone, or a window's upper end, is therefore no sign that it's stable. In the other limit, if its carbon can also become graphite with no barrier, which may be too easy, the precursor alone still stops up to 650 °C in rev-vdW-DF2. Other residues, or fragments that don't reach bare C, can still shut the face, so that is no sign of stability either."}]}, {"quantity": "the lowest temperature at which one dose of the precursor by itself leaves a C atom a nm² in broken ligands, in K", "methods_and_checks": ["Our own mean-field simulations of thermal ALD on one face of the film, every 25 °C from 50 to 650 °C, with rate constants from plane-wave DFT: rev-vdW-DF2's structures and vibrations, and each functional's single points. Doses are 10 Pa of the precursor for 2 s and 100 Pa of each co-reactant for 10 s. optB88-vdW is close kin to rev-vdW-DF2, and RPBE has no dispersion, which can give a molecule a false barrier to landing. The model has only the film's own surface and buries free carbon only where a quantity says so, so it can miss the decomposition that ends a real window. It assumes that by-products never return, so that an uphill cycle can run, that a dose of Si or B limits itself, and that just one layer of a compound film can react in a cycle, and mixes freely. It also assumes that H and a co-reactant's own species don't crowd the precursor's, though in DFT's layers they do. Many windows rest on that, so a note gives rev-vdW-DF2's value with shared crowding where it differs. Each cycle has its own list of steps, whose choice can change a carbon-bearing precursor's growth hundreds of times, and decide whether there is any. A full layer can jam, since a step's products need their whole size in it, which can give a false lack of growth. Growth can be very sensitive to those sizes: making one residue 7% smaller cut one cycle's a hundredfold, and giving fragments that differ only in H their own sizes, in place of one, moved some onsets by over 200 K, in several functionals alike. Growth counts as the film's where it's near its composition, the precursor doesn't go on depositing with its residues, and no one foreign solid stays favoured, with over one atom a nm² of its foreign elements on the face, through all the doses (in unlimited growth, the precursor's) of the last cycle, or of most of the last ones where they swing. One usually is after some dose, so a real film may be impure. Growth doesn't count as self-limited where a longer dose of the precursor, or of a co-reactant with Al or Zn, was found to raise the deposit steeply, to several layers. All four functionals put every checked deposition from a halide, a carbonyl or RuO4 too far uphill, by about half of its enthalpy's mean size, so a lack of growth, or etching, may be false even where they agree. This model missed our pass mark against published processes (70% of each outcome right, and temperatures within 50 K, better than guessing their median and 75% in order). So did an earlier version, whose cases guided its changes. It ran at its own doses, on flat faces, and is fitted to no case, but wasn't built blind to any. Growth counted, self-limited or not, at any temperature that the paper tried, unless one foreign solid stayed favoured. The figures are rev-vdW-DF2's. Its new cases are too few for a pass. Of 6 processes that grew the metal, it grew it in 3, but all of those are just old cases with one more dose. In 6 that grew an oxide or a nitride, it grew no metal, but nothing else either. For 7 precursors, its temperatures of decomposition were a mean 219 K from the published ones (42% of the absolute temperature; +162 K with its sign), or 120 K (23%; +40 K) if their carbon can become graphite, against 85 K for guessing their median. Many of the published ones are only upper bounds, and one is disputed. On the old cases, which are no test of the changes, it grew the metal in 19 of the 24 that did (RPBE in 4, and rev-vdW-DF2 in 2 if every adsorbate crowds every other), and wrongly in 3 of the 11 that didn't. It was off by 78 K (16%; +58 K) in 18 lowest reported temperatures of growth, against 47 K for guessing, and by 267 K (50%; +255 K) in 8 of decomposition, or 126 K (24%; +37 K) with graphite, against 86 K. Temperatures outside 50 to 650 °C count as those ends, and without graphite 9 of the 15 precursors didn't decompose below 650 °C. Most of the processes that grew the metal burn the ligands of Ru, Rh or Ir, and none confirms the model's growth from a chloride, or of a silicide or an aluminide. The model also missed our pass mark on published processes for Co, Cu, Ni, Pt, W and four nitrides, with no silicide or aluminide among them. They were listed beforehand, but the model was then changed after runs on closely related cycles, and a few weren't calculated. In rev-vdW-DF2 it grew the metal in 13 of 15 that did (7 if every adsorbate crowds every other, and 4 in RPBE), though two of those were only a Cu precursor's own decomposition. The count stayed at 13 until more of nitrogen's steps were added, which made it 14, but that came after these results had been seen, so the gain is no test. It grew the metal in just 2 of 12 more that had been set aside as poorer tests. It grew a conducting nitride in 2 of 10 that did, and only from 450 °C. Of 28 that gave an oxide, another nitride or nothing, it wrongly grew the conductor in 11 (4 with that crowding), and nothing in 14. With O₂ or O₃ as the only co-reactant, all 12 processes of Co, Cu, Ni and W really gave oxides, but it gave the metal in 7. It was off by a mean 122 K (23% of the absolute temperature; +89 K with its sign) in 11 lowest reported temperatures of growth, most of all on the nitrides, against 79 K for guessing their median. In 11 temperatures of decomposition, many only bounds and none on Cu or Ni, it was off by 264 K (51%; +264 K), or 135 K (26%; +84 K) with graphite, against 66 K. Those figures count as 650 °C the 2 that didn't grow below that, and the 7 that didn't decompose (1 with graphite)."], "members": [{"member": "CoSi(100)", "note": "None up to 923 K in RPBE. Perhaps lower in rev-vdW-DF2, r²SCAN+rVV10 and optB88-vdW. The precursor's carbon has no sink in the model's main runs, so any that stays shuts the face, and limits the growth by assumption. A lack of deposition by the precursor alone, or a window's upper end, is therefore no sign that it's stable. In the other limit, if its carbon can also become graphite with no barrier, which may be too easy, the precursor alone first goes on depositing at 275 °C in rev-vdW-DF2. Only bare C atoms and chains become graphite, so any other fragments can jam the face, and delay that by over 100 K.", "rev-vdW-DF2": 323.0, "r²SCAN+rVV10": 323.0, "optB88-vdW": 323.0}, {"member": "CoSi₂(110)", "note": "None up to 923 K in RPBE. Perhaps lower in rev-vdW-DF2, r²SCAN+rVV10 and optB88-vdW. The precursor's carbon has no sink in the model's main runs, so any that stays shuts the face, and limits the growth by assumption. A lack of deposition by the precursor alone, or a window's upper end, is therefore no sign that it's stable. In the other limit, if its carbon can also become graphite with no barrier, which may be too easy, the precursor alone first goes on depositing at 500 °C in rev-vdW-DF2. Only bare C atoms and chains become graphite, so any other fragments can jam the face, and delay that by over 100 K.", "rev-vdW-DF2": 323.0, "r²SCAN+rVV10": 323.0, "optB88-vdW": 323.0}, {"member": "CoSi₂(111)", "note": "None up to 923 K in RPBE. Perhaps lower in rev-vdW-DF2, r²SCAN+rVV10 and optB88-vdW. Any metal from the precursor by itself grows at this compound face's rates, though it would soon cover the face, so such growth may be false. The precursor's carbon has no sink in the model's main runs, so any that stays shuts the face, and limits the growth by assumption. A lack of deposition by the precursor alone, or a window's upper end, is therefore no sign that it's stable. In the other limit, if its carbon can also become graphite with no barrier, which may be too easy, the precursor alone still stops up to 650 °C in rev-vdW-DF2. Other residues, or fragments that don't reach bare C, can still shut the face, so that is no sign of stability either.", "rev-vdW-DF2": 323.0, "r²SCAN+rVV10": 323.0, "optB88-vdW": 323.0}], "agreement": {"margin": 25.0, "all methods": {"on_each_member's_sign": {"agree": 3, "disagree": 0}, "on_each_pair's_order": {"agree": 0, "disagree": 0, "too_close_to_tell": 3}}, "r²SCAN+rVV10 against rev-vdW-DF2": {"on_each_member's_sign": {"agree": 3, "disagree": 0}, "on_each_pair's_order": {"agree": 0, "disagree": 0, "too_close_to_tell": 3}, "mean_difference": 0.0, "mean_absolute_difference_as_percent_of_the_mean_size": 0.0, "mean_absolute_difference_in_changes_between_members_as_percent_of_their_mean_size": null}, "optB88-vdW against rev-vdW-DF2": {"on_each_member's_sign": {"agree": 3, "disagree": 0}, "on_each_pair's_order": {"agree": 0, "disagree": 0, "too_close_to_tell": 3}, "mean_difference": 0.0, "mean_absolute_difference_as_percent_of_the_mean_size": 0.0, "mean_absolute_difference_in_changes_between_members_as_percent_of_their_mean_size": null}}}, {"quantity": "the lowest temperature at which the precursor by itself goes on depositing if its carbon can also become graphite with no barrier, in K", "methods_and_checks": ["Our own mean-field simulations of thermal ALD on one face of the film, every 25 °C from 50 to 650 °C, with rate constants from plane-wave DFT: rev-vdW-DF2's structures and vibrations, and each functional's single points. Doses are 10 Pa of the precursor for 2 s and 100 Pa of each co-reactant for 10 s. optB88-vdW is close kin to rev-vdW-DF2, and RPBE has no dispersion, which can give a molecule a false barrier to landing. The model has only the film's own surface and buries free carbon only where a quantity says so, so it can miss the decomposition that ends a real window. It assumes that by-products never return, so that an uphill cycle can run, that a dose of Si or B limits itself, and that just one layer of a compound film can react in a cycle, and mixes freely. It also assumes that H and a co-reactant's own species don't crowd the precursor's, though in DFT's layers they do. Many windows rest on that, so a note gives rev-vdW-DF2's value with shared crowding where it differs. Each cycle has its own list of steps, whose choice can change a carbon-bearing precursor's growth hundreds of times, and decide whether there is any. A full layer can jam, since a step's products need their whole size in it, which can give a false lack of growth. Growth can be very sensitive to those sizes: making one residue 7% smaller cut one cycle's a hundredfold, and giving fragments that differ only in H their own sizes, in place of one, moved some onsets by over 200 K, in several functionals alike. Growth counts as the film's where it's near its composition, the precursor doesn't go on depositing with its residues, and no one foreign solid stays favoured, with over one atom a nm² of its foreign elements on the face, through all the doses (in unlimited growth, the precursor's) of the last cycle, or of most of the last ones where they swing. One usually is after some dose, so a real film may be impure. Growth doesn't count as self-limited where a longer dose of the precursor, or of a co-reactant with Al or Zn, was found to raise the deposit steeply, to several layers. All four functionals put every checked deposition from a halide, a carbonyl or RuO4 too far uphill, by about half of its enthalpy's mean size, so a lack of growth, or etching, may be false even where they agree. This model missed our pass mark against published processes (70% of each outcome right, and temperatures within 50 K, better than guessing their median and 75% in order). So did an earlier version, whose cases guided its changes. It ran at its own doses, on flat faces, and is fitted to no case, but wasn't built blind to any. Growth counted, self-limited or not, at any temperature that the paper tried, unless one foreign solid stayed favoured. The figures are rev-vdW-DF2's. Its new cases are too few for a pass. Of 6 processes that grew the metal, it grew it in 3, but all of those are just old cases with one more dose. In 6 that grew an oxide or a nitride, it grew no metal, but nothing else either. For 7 precursors, its temperatures of decomposition were a mean 219 K from the published ones (42% of the absolute temperature; +162 K with its sign), or 120 K (23%; +40 K) if their carbon can become graphite, against 85 K for guessing their median. Many of the published ones are only upper bounds, and one is disputed. On the old cases, which are no test of the changes, it grew the metal in 19 of the 24 that did (RPBE in 4, and rev-vdW-DF2 in 2 if every adsorbate crowds every other), and wrongly in 3 of the 11 that didn't. It was off by 78 K (16%; +58 K) in 18 lowest reported temperatures of growth, against 47 K for guessing, and by 267 K (50%; +255 K) in 8 of decomposition, or 126 K (24%; +37 K) with graphite, against 86 K. Temperatures outside 50 to 650 °C count as those ends, and without graphite 9 of the 15 precursors didn't decompose below 650 °C. Most of the processes that grew the metal burn the ligands of Ru, Rh or Ir, and none confirms the model's growth from a chloride, or of a silicide or an aluminide. The model also missed our pass mark on published processes for Co, Cu, Ni, Pt, W and four nitrides, with no silicide or aluminide among them. They were listed beforehand, but the model was then changed after runs on closely related cycles, and a few weren't calculated. In rev-vdW-DF2 it grew the metal in 13 of 15 that did (7 if every adsorbate crowds every other, and 4 in RPBE), though two of those were only a Cu precursor's own decomposition. The count stayed at 13 until more of nitrogen's steps were added, which made it 14, but that came after these results had been seen, so the gain is no test. It grew the metal in just 2 of 12 more that had been set aside as poorer tests. It grew a conducting nitride in 2 of 10 that did, and only from 450 °C. Of 28 that gave an oxide, another nitride or nothing, it wrongly grew the conductor in 11 (4 with that crowding), and nothing in 14. With O₂ or O₃ as the only co-reactant, all 12 processes of Co, Cu, Ni and W really gave oxides, but it gave the metal in 7. It was off by a mean 122 K (23% of the absolute temperature; +89 K with its sign) in 11 lowest reported temperatures of growth, most of all on the nitrides, against 79 K for guessing their median. In 11 temperatures of decomposition, many only bounds and none on Cu or Ni, it was off by 264 K (51%; +264 K), or 135 K (26%; +84 K) with graphite, against 66 K. Those figures count as 650 °C the 2 that didn't grow below that, and the 7 that didn't decompose (1 with graphite)."], "members": [{"member": "CoSi(100)", "note": "No temperature can be given in RPBE. The precursor's carbon has no sink in the model's main runs, so any that stays shuts the face, and limits the growth by assumption. A lack of deposition by the precursor alone, or a window's upper end, is therefore no sign that it's stable. In the other limit, if its carbon can also become graphite with no barrier, which may be too easy, the precursor alone first goes on depositing at 275 °C in rev-vdW-DF2. Only bare C atoms and chains become graphite, so any other fragments can jam the face, and delay that by over 100 K.", "rev-vdW-DF2": 548.0, "r²SCAN+rVV10": 573.0, "optB88-vdW": 573.0}, {"member": "CoSi₂(110)", "note": "No temperature can be given in RPBE. With shared crowding, none. The precursor's carbon has no sink in the model's main runs, so any that stays shuts the face, and limits the growth by assumption. A lack of deposition by the precursor alone, or a window's upper end, is therefore no sign that it's stable. In the other limit, if its carbon can also become graphite with no barrier, which may be too easy, the precursor alone first goes on depositing at 500 °C in rev-vdW-DF2. Only bare C atoms and chains become graphite, so any other fragments can jam the face, and delay that by over 100 K.", "rev-vdW-DF2": 773.0, "r²SCAN+rVV10": 848.0, "optB88-vdW": 773.0}, {"member": "CoSi₂(111)", "note": "No temperature can be given in rev-vdW-DF2, r²SCAN+rVV10 and RPBE. Any metal from the precursor by itself grows at this compound face's rates, though it would soon cover the face, so such growth may be false. The precursor's carbon has no sink in the model's main runs, so any that stays shuts the face, and limits the growth by assumption. A lack of deposition by the precursor alone, or a window's upper end, is therefore no sign that it's stable. In the other limit, if its carbon can also become graphite with no barrier, which may be too easy, the precursor alone still stops up to 650 °C in rev-vdW-DF2. Other residues, or fragments that don't reach bare C, can still shut the face, so that is no sign of stability either.", "optB88-vdW": 873.0}], "agreement": {"margin": 25.0, "all methods": {"on_each_member's_sign": {"agree": 2, "disagree": 0}, "on_each_pair's_order": {"agree": 1, "disagree": 0}}, "rev-vdW-DF2 against optB88-vdW": {"on_each_member's_sign": {"agree": 2, "disagree": 0}, "on_each_pair's_order": {"agree": 1, "disagree": 0}, "mean_difference": -12.5, "mean_absolute_difference_as_percent_of_the_mean_size": 1.9, "mean_absolute_difference_in_changes_between_members_as_percent_of_their_mean_size": 12.5}, "r²SCAN+rVV10 against optB88-vdW": {"on_each_member's_sign": {"agree": 2, "disagree": 0}, "on_each_pair's_order": {"agree": 1, "disagree": 0}, "mean_difference": 37.5, "mean_absolute_difference_as_percent_of_the_mean_size": 5.6, "mean_absolute_difference_in_changes_between_members_as_percent_of_their_mean_size": 37.5}}}, {"quantity": "the width of the film's window of self-limited growth up to 400 °C, in K (25 for each temperature in it)", "methods_and_checks": ["Our own mean-field simulations of thermal ALD on one face of the film, every 25 °C from 50 to 650 °C, with rate constants from plane-wave DFT: rev-vdW-DF2's structures and vibrations, and each functional's single points. Doses are 10 Pa of the precursor for 2 s and 100 Pa of each co-reactant for 10 s. optB88-vdW is close kin to rev-vdW-DF2, and RPBE has no dispersion, which can give a molecule a false barrier to landing. The model has only the film's own surface and buries free carbon only where a quantity says so, so it can miss the decomposition that ends a real window. It assumes that by-products never return, so that an uphill cycle can run, that a dose of Si or B limits itself, and that just one layer of a compound film can react in a cycle, and mixes freely. It also assumes that H and a co-reactant's own species don't crowd the precursor's, though in DFT's layers they do. Many windows rest on that, so a note gives rev-vdW-DF2's value with shared crowding where it differs. Each cycle has its own list of steps, whose choice can change a carbon-bearing precursor's growth hundreds of times, and decide whether there is any. A full layer can jam, since a step's products need their whole size in it, which can give a false lack of growth. Growth can be very sensitive to those sizes: making one residue 7% smaller cut one cycle's a hundredfold, and giving fragments that differ only in H their own sizes, in place of one, moved some onsets by over 200 K, in several functionals alike. Growth counts as the film's where it's near its composition, the precursor doesn't go on depositing with its residues, and no one foreign solid stays favoured, with over one atom a nm² of its foreign elements on the face, through all the doses (in unlimited growth, the precursor's) of the last cycle, or of most of the last ones where they swing. One usually is after some dose, so a real film may be impure. Growth doesn't count as self-limited where a longer dose of the precursor, or of a co-reactant with Al or Zn, was found to raise the deposit steeply, to several layers. All four functionals put every checked deposition from a halide, a carbonyl or RuO4 too far uphill, by about half of its enthalpy's mean size, so a lack of growth, or etching, may be false even where they agree. This model missed our pass mark against published processes (70% of each outcome right, and temperatures within 50 K, better than guessing their median and 75% in order). So did an earlier version, whose cases guided its changes. It ran at its own doses, on flat faces, and is fitted to no case, but wasn't built blind to any. Growth counted, self-limited or not, at any temperature that the paper tried, unless one foreign solid stayed favoured. The figures are rev-vdW-DF2's. Its new cases are too few for a pass. Of 6 processes that grew the metal, it grew it in 3, but all of those are just old cases with one more dose. In 6 that grew an oxide or a nitride, it grew no metal, but nothing else either. For 7 precursors, its temperatures of decomposition were a mean 219 K from the published ones (42% of the absolute temperature; +162 K with its sign), or 120 K (23%; +40 K) if their carbon can become graphite, against 85 K for guessing their median. Many of the published ones are only upper bounds, and one is disputed. On the old cases, which are no test of the changes, it grew the metal in 19 of the 24 that did (RPBE in 4, and rev-vdW-DF2 in 2 if every adsorbate crowds every other), and wrongly in 3 of the 11 that didn't. It was off by 78 K (16%; +58 K) in 18 lowest reported temperatures of growth, against 47 K for guessing, and by 267 K (50%; +255 K) in 8 of decomposition, or 126 K (24%; +37 K) with graphite, against 86 K. Temperatures outside 50 to 650 °C count as those ends, and without graphite 9 of the 15 precursors didn't decompose below 650 °C. Most of the processes that grew the metal burn the ligands of Ru, Rh or Ir, and none confirms the model's growth from a chloride, or of a silicide or an aluminide. The model also missed our pass mark on published processes for Co, Cu, Ni, Pt, W and four nitrides, with no silicide or aluminide among them. They were listed beforehand, but the model was then changed after runs on closely related cycles, and a few weren't calculated. In rev-vdW-DF2 it grew the metal in 13 of 15 that did (7 if every adsorbate crowds every other, and 4 in RPBE), though two of those were only a Cu precursor's own decomposition. The count stayed at 13 until more of nitrogen's steps were added, which made it 14, but that came after these results had been seen, so the gain is no test. It grew the metal in just 2 of 12 more that had been set aside as poorer tests. It grew a conducting nitride in 2 of 10 that did, and only from 450 °C. Of 28 that gave an oxide, another nitride or nothing, it wrongly grew the conductor in 11 (4 with that crowding), and nothing in 14. With O₂ or O₃ as the only co-reactant, all 12 processes of Co, Cu, Ni and W really gave oxides, but it gave the metal in 7. It was off by a mean 122 K (23% of the absolute temperature; +89 K with its sign) in 11 lowest reported temperatures of growth, most of all on the nitrides, against 79 K for guessing their median. In 11 temperatures of decomposition, many only bounds and none on Cu or Ni, it was off by 264 K (51%; +264 K), or 135 K (26%; +84 K) with graphite, against 66 K. Those figures count as 650 °C the 2 that didn't grow below that, and the 7 that didn't decompose (1 with graphite)."], "members": [{"member": "CoSi(100)", "note": "With shared crowding, 0 K. The precursor's own deposition leaves 75 K of rev-vdW-DF2's window if its carbon can also become graphite with no barrier. At 325 °C rev-vdW-DF2 favours solid C after Co(iPr-dad)2, by 0.91 eV an atom; and C after SiCl4, by 0.85 eV an atom. The model keeps such atoms on top, for another dose to remove, so a real film may be less pure, or that solid. At 450 °C in rev-vdW-DF2; 225 and 400 °C in optB88-vdW the deposit's ratio of Si to Co is over an eighth off 1, so some or all of it is another silicide or the metal, though it counts as CoSi. The precursor's carbon has no sink in the model's main runs, so any that stays shuts the face, and limits the growth by assumption. A lack of deposition by the precursor alone, or a window's upper end, is therefore no sign that it's stable. In the other limit, if its carbon can also become graphite with no barrier, which may be too easy, the precursor alone first goes on depositing at 275 °C in rev-vdW-DF2. Only bare C atoms and chains become graphite, so any other fragments can jam the face, and delay that by over 100 K. Growth counts as self-limited at 575 °C in optB88-vdW, but may not be saturated, since at up to 100 K less the deposit rises steeply with a longer dose.", "rev-vdW-DF2": 200.0, "r²SCAN+rVV10": 150.0, "optB88-vdW": 200.0, "RPBE": 0.0}, {"member": "CoSi₂(110)", "note": "The precursor's carbon has no sink in the model's main runs, so any that stays shuts the face, and limits the growth by assumption. A lack of deposition by the precursor alone, or a window's upper end, is therefore no sign that it's stable. In the other limit, if its carbon can also become graphite with no barrier, which may be too easy, the precursor alone first goes on depositing at 500 °C in rev-vdW-DF2. Only bare C atoms and chains become graphite, so any other fragments can jam the face, and delay that by over 100 K. ", "rev-vdW-DF2": 0.0, "r²SCAN+rVV10": 0.0, "optB88-vdW": 0.0, "RPBE": 0.0}, {"member": "CoSi₂(111)", "note": "Any metal from the precursor by itself grows at this compound face's rates, though it would soon cover the face, so such growth may be false. The precursor's carbon has no sink in the model's main runs, so any that stays shuts the face, and limits the growth by assumption. A lack of deposition by the precursor alone, or a window's upper end, is therefore no sign that it's stable. In the other limit, if its carbon can also become graphite with no barrier, which may be too easy, the precursor alone still stops up to 650 °C in rev-vdW-DF2. Other residues, or fragments that don't reach bare C, can still shut the face, so that is no sign of stability either.", "rev-vdW-DF2": 0.0, "r²SCAN+rVV10": 0.0, "optB88-vdW": 0.0, "RPBE": 0.0}], "agreement": {"margin": 25.0, "all methods but RPBE": {"on_each_member's_sign": {"agree": 1, "disagree": 0, "too_close_to_tell": 2}, "on_each_pair's_order": {"agree": 2, "disagree": 0, "too_close_to_tell": 1}}, "all methods": {"on_each_member's_sign": {"agree": 0, "disagree": 0, "too_close_to_tell": 3}, "on_each_pair's_order": {"agree": 0, "disagree": 0, "too_close_to_tell": 3}}, "r²SCAN+rVV10 against rev-vdW-DF2": {"on_each_member's_sign": {"agree": 1, "disagree": 0, "too_close_to_tell": 2}, "on_each_pair's_order": {"agree": 2, "disagree": 0, "too_close_to_tell": 1}, "mean_difference": -16.7, "mean_absolute_difference_as_percent_of_the_mean_size": 25.0, "mean_absolute_difference_in_changes_between_members_as_percent_of_their_mean_size": 25.0}, "optB88-vdW against rev-vdW-DF2": {"on_each_member's_sign": {"agree": 1, "disagree": 0, "too_close_to_tell": 2}, "on_each_pair's_order": {"agree": 2, "disagree": 0, "too_close_to_tell": 1}, "mean_difference": 0.0, "mean_absolute_difference_as_percent_of_the_mean_size": 0.0, "mean_absolute_difference_in_changes_between_members_as_percent_of_their_mean_size": 0.0}, "RPBE against rev-vdW-DF2": {"on_each_member's_sign": {"agree": 0, "disagree": 0, "too_close_to_tell": 3}, "on_each_pair's_order": {"agree": 0, "disagree": 0, "too_close_to_tell": 3}, "mean_difference": -66.7, "mean_absolute_difference_as_percent_of_the_mean_size": 100.0, "mean_absolute_difference_in_changes_between_members_as_percent_of_their_mean_size": 100.0}}}]}